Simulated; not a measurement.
{"formula": "Fr2LiSbCl6", "space_group": "Fm-3m", "property": "orbital make-up of the electronic states", "method": {"name": "r²SCAN+rVV10, with Löwdin's projections of the states", "program": "our DFT code", "known_error": "In our tests on 61 crystals, our DFT code and VASP agreed within 0.05 eV on a centre and 1 point on a share nine times in ten, but another choice of orbitals often changes a share by 10 to 60% of itself, and typically moves a centre by 0.1 eV, or by 0.3 for an early metal's d and 0.7 for a metal's p."}, "notes": ["Our DFT code projects the states on free atoms' orbitals, made orthogonal by Löwdin's method, and our own script averages over energy, so counts and shares are approximate.", "A shell's centre is the mean energy of the middle 80% of its filled states, over all its element's atoms, and its marks are the means around their 10% and 90% points. Its count includes its share of the bonds, so a formally empty shell has one too.", "Energies are from the valence-band top, and states are counted down to −17 eV. A shell may have gaps between its marks, so its centre is a mean and needn't be a level. Weight in a distant band can pull a mark far out, and the centre too.", "The shares of the highest filled and the lowest empty state are means over any states that are degenerate with them. Those within 0.3 eV can differ, since a flatter band nearby can outweigh that state.", "The rest of the states lies in shells that aren't named, such as most elements' outer s, or in no orbital, as between the atoms. Most metals' empty p shells aren't projected on, so their neighbours' counts and shares take in part of that weight.", "These states are calculated without spin–orbit coupling, which would split Sb 5p.", "The remaining notes are on the crystal's structure and ground state.", "Nearly all the compounds of Fr from which the hull is built are copies of like elements' compounds, so a missing competing phase is likelier than usual.", "The gap of a halide in r²SCAN+rVV10 is typically 25 to 35% too narrow, by our tests.", "With spin–orbit coupling a gap in r²SCAN+rVV10 is usually too narrow, so it needn't be nearer the real one than the gap without."], "structure": {"cell": {"a": 10.491}, "sites": [["Fr", "8c", 0.25, 0.25, 0.25], ["Li", "4a", 0, 0, 0], ["Sb", "4b", 0.5, 0.5, 0.5], ["Cl", "24e", 0.2471, 0, 0]], "relaxed_in": "r²SCAN+rVV10", "starting_structure": "a guess, made by putting other elements into another crystal's structure, with its cell estimated from like compounds, by learned potentials and a fit to DFT's volumes"}, "values": {"filled_shells": {"Sb 5s": {"electrons_per_atom": 2.0, "centre_eV": -7.08, "lower_mark_eV": -12.0, "upper_mark_eV": -0.2}, "Sb 5p": {"electrons_per_atom": 1.9, "centre_eV": null, "lower_mark_eV": null, "upper_mark_eV": -3.7}, "Cl 3p": {"electrons_per_atom": 5.6, "centre_eV": -2.21, "lower_mark_eV": -4.2, "upper_mark_eV": -1.3}}, "shares_within_0.3_eV_of_the_valence_band_top_percent": {"Cl 3p": 74, "Sb 5s": 24, "the rest": 2}, "shares_within_0.3_eV_of_the_conduction_band_bottom_percent": {"Sb 5p": 61, "Cl 3p": 19, "the rest": 20}, "shares_of_the_highest_filled_state_percent": {"Cl 3p": 74, "Sb 5s": 24, "the rest": 2}, "shares_of_the_lowest_empty_state_percent": {"Sb 5p": 61, "Cl 3p": 14, "the rest": 25}}, "ground_state": {"method": "r²SCAN+rVV10", "program": "our DFT code", "energy_above_hull_meV_per_atom": 1, "magnetic_order": "none"}, "notes_on_the_results": {"notes": ["Part of Sb 5p lies far down, among the s bands, which pull its lower mark down to −14.6 eV, and can pull its centre too, which comes out at −5.48 eV, so neither is given as a value."]}, "run_times": {"this_property": ["Our DFT code, r²SCAN+rVV10 single point with density of states (10 atoms, 4×4×4 k-mesh, 9×9×9 k-mesh for the density of states): 12 s on 16 vCPUs (Intel Xeon)."]}}